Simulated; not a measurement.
{"title": "He dissolved in AuAl₂, between its sites and at its vacancies", "series": ["He in intermetallic compounds, at vacancies", "He in intermetallic compounds, between the sites", "Light impurities in AuAl₂, at Al vacancies", "Light impurities in AuAl₂, at Au vacancies", "Light impurities in AuAl₂, between the sites"], "method": "Plane-wave PAW DFT in VASP 6.6.1, in a neutral periodic cell of the ideal crystal, of fixed size, with no spin–orbit coupling. The supercells have no spin, though PBEsol tested the guest's main structures for a moment. The learned potentials PET-MAD-S 1.6 and PET-OMAD-S 1.0 proposed structures and shaped the optimiser's steps, and give none of the values. r²SCAN relaxed them with quicker settings: a coarse 2×2×2 k-mesh, a smearing of 0.2 eV, a cutoff of 400 eV, and softer PAW datasets, some with fewer semicore shells. Those also gave the guest's force constants, by central differences with the host held still. Its final energies are single points at 500 eV, with the recommended or harder datasets, on a 5×5×5 mesh in the coarse mesh's density (Harris's energy), extrapolated from a smearing of 0.1 eV to none. For those each structure was given any symmetry that it had within 0.1 Å, and stretched to those datasets' lattice, which was relaxed at 800 eV. r²SCAN+rVV10, PBEsol and RPBE gave single points at those structures on the coarse mesh, stretched to each one's own lattice (for r²SCAN+rVV10 only to first order, by the pressure), and take r²SCAN's correction for the mesh and its force constants. Each relaxed its own gases and elements.", "search": "Each potential relaxed the guest from starts all over the crystal and within 2.8 Å of each vacancy, and shook the lowest forms. Forms with a neighbour of another element in the vacancy, and the guest at that neighbour's site, were also sought. r²SCAN screened the unlike low ones by single points, and relaxed the likeliest. A lower form can be missed, and the guest meets no other defect or guest. Twenty random cases were searched again, harder and from another seed but with the same potentials. They gave no lower interstitial, and one trap that was 0.04 eV lower. ", "definitions": "A solution energy is that of putting one guest atom in the crystal, in the lowest form found, and is positive where that costs energy. It's static unless it has the zero-point energies, of the guest and the gas alone. At a vacancy the guest may take the empty site or lie beside it, and the removed atom joins its own pure element (face-centred cubic Al; face-centred cubic Au), so those energies are lower in a crystal that is poor in that element, and the sites are not for one equilibrium. A binding energy is that gained when an interstitial guest meets a vacancy that is already there. A solubility is the guests per host atom in equilibrium with 1 bar of each named gas, for an ideal gas and guests that don't meet. Above about −2 it only says how far the guest's activity must fall for the solution to be dilute, and any compound that the guest forms with the host would cap it. Values at a temperature count the guest's own harmonic vibrations and its equivalent places, but not the host's vibrations, expansion, melting or changes of phase, which can be worth a decade or two. A relaxation volume is the defect's swelling of the crystal at a fixed shape: the rise in the cell's pressure times its volume, over the bulk modulus for an even scaling of the perfect crystal. A free crystal's can differ much where the crystal is anisotropic or its atoms shift under pressure, and a small one even in sign. The strain energy is roughly what the even swelling would release, and hasn't been taken off.", "known_errors": "We found no sound measurement for this sort of guest and host, so these values are unchecked. In tests, a still finer mesh moved solution and binding energies by up to 0.07 eV (6%) in eight cases, harder datasets at 600 eV by up to 0.04 eV (1%) in six, and a self-consistent density moved five solution energies by up to 0.03 eV (1%). Seventeen metals' vacancies were within 3% of a second program's. The fine mesh's own correction can be 0.6 eV (20 to 60%), so the other methods, which borrow it, aren't wholly independent. The cell's size wasn't tested. Relaxation volumes come from the coarse mesh, and were up to 12% off for five interstitials, and probably about 20% for copper's vacancy, though one doubtful test gave 50%.", "host": {"name": "AuAl₂", "structure": "fluorite", "space_group": "Fm-3m (225)", "r²SCAN lattice constants, Å": [6.005, 6.005, 6.005], "r²SCAN bulk modulus, under a uniform stretch with no relaxation, GPa": 119, "supercell": "96 sites, about 12 Å or more from their images", "formation energy, eV per atom": {"r²SCAN": -0.49, "r²SCAN+rVV10": -0.47, "PBEsol": -0.46, "RPBE": -0.42}, "r²SCAN mean Bader charges, e": {"Au": -3.61, "Al": 1.81}}, "forms": {"as an interstitial": {"solution energy, eV": {"from He gas": {"static": {"r²SCAN": 1.08, "r²SCAN+rVV10": 1.05, "PBEsol": 0.94, "RPBE": 1.14}, "with zero-point energies": {"r²SCAN": 1.18, "r²SCAN+rVV10": 1.14, "PBEsol": 1.03, "RPBE": 1.23}}}, "agreement": "r²SCAN, r²SCAN+rVV10, PBEsol and RPBE put the static solution energy from He gas from 0.94 to 1.14 eV, a spread of 19% of r²SCAN's value.", "log₁₀ of the solubility in this form": {"under He": {"100 °C": {"r²SCAN": -21.9, "r²SCAN+rVV10": -21.4, "PBEsol": -19.9, "RPBE": -22.6}, "400 °C": {"r²SCAN": -15.1, "r²SCAN+rVV10": -14.8, "PBEsol": -14.0, "RPBE": -15.5}, "800 °C": {"r²SCAN": -11.9, "r²SCAN+rVV10": -11.8, "PBEsol": -11.2, "RPBE": -12.2}}}, "r²SCAN's lowest form": {"form": "The guest lies 2.6 Å from the nearest site, which is one of Al.", "guest's nearest atoms' distances, Å": {"Al": [2.63, 2.63, 2.63, 2.63, 2.63, 2.63, 2.63, 2.63], "Au": [3.0, 3.0, 3.0, 3.0, 3.0, 3.0]}, "guest's Bader charge, e": -0.11, "guest's Bader volume, Å³": 5.6, "quanta of the guest's vibrations, meV": [60, 60, 60], "relaxation volume, Å³": 3.3, "strain energy of the fixed cell, eV": 0.0, "atoms around the guest (x y z from it, Å)": "Al 1.52 1.52 1.52; Al 1.52 -1.52 1.52; Al -1.52 1.52 1.52; Al -1.52 -1.52 1.52; Al 1.52 1.52 -1.52; Al 1.52 -1.52 -1.52; Al -1.52 1.52 -1.52; Al -1.52 -1.52 -1.52; Au 0.00 0.00 -3.00; Au 0.00 0.00 3.00; Au -3.00 0.00 0.00; Au 3.00 0.00 0.00; Au 0.00 -3.00 0.00; Au 0.00 3.00 0.00"}}, "at the Al vacancy": {"lone vacancy's formation energy, eV": {"r²SCAN": 1.92, "r²SCAN+rVV10": 2.01, "PBEsol": 1.94, "RPBE": 1.5}, "solution energy, with the making of the vacancy, eV": {"from He gas": {"static": {"r²SCAN": 2.97, "r²SCAN+rVV10": 3.03, "PBEsol": 2.87, "RPBE": 2.6}, "with zero-point energies": {"r²SCAN": 3.05, "r²SCAN+rVV10": 3.11, "PBEsol": 2.95, "RPBE": 2.68}}}, "binding energy, eV": {"static": {"r²SCAN": 0.03, "r²SCAN+rVV10": 0.03, "PBEsol": 0.01, "RPBE": 0.04}, "with zero-point energies": {"r²SCAN": 0.04, "r²SCAN+rVV10": 0.04, "PBEsol": 0.02, "RPBE": 0.05}}, "agreement": "r²SCAN, r²SCAN+rVV10, PBEsol and RPBE put the static binding energy from 0.01 to 0.04 eV.", "note": "The guest is hardly bound, or repelled, at the places tried near that vacancy, and one further off may bind it more.", "log₁₀ of the vacancies per host atom that would trap half of the guests": {"100 °C": {"r²SCAN": -1.7, "r²SCAN+rVV10": -1.6, "PBEsol": -1.4, "RPBE": -1.8}, "400 °C": {"r²SCAN": -1.5, "r²SCAN+rVV10": -1.4, "PBEsol": -1.3, "RPBE": -1.5}, "800 °C": {"r²SCAN": -1.4, "r²SCAN+rVV10": -1.4, "PBEsol": -1.3, "RPBE": -1.4}}, "in r²SCAN": {"form": "The guest lies 2.47 Å from the nearest site, which is one of Al. Site with no atom of its own within 0.7 Å: Al (2.5 Å from the guest).", "guest's nearest atoms' distances, Å": {"Al": [2.61, 2.61, 2.61, 2.67, 2.67, 2.67, 2.76], "Au": [2.96, 2.96, 2.96, 3.08, 3.08, 3.08]}, "guest's Bader charge, e": -0.1, "guest's Bader volume, Å³": 6.0, "quanta of the guest's vibrations, meV": [43, 59, 59], "relaxation volume, Å³": 1.1, "strain energy of the fixed cell, eV": 0.0, "atoms around the guest (x y z from it, Å)": "Al -1.46 1.60 1.46; Al 1.60 -1.46 1.46; Al -1.46 -1.46 -1.60; Al 1.59 1.59 1.44; Al -1.44 1.59 -1.59; Al 1.59 -1.44 -1.59; Al 1.59 1.59 -1.59; Au 0.09 0.09 2.96; Au 0.09 -2.96 -0.09; Au -2.96 0.09 -0.09; Au 0.07 3.08 -0.07; Au 3.08 0.07 -0.07; Au 0.07 0.07 -3.08"}}, "at the Au vacancy": {"lone vacancy's formation energy, eV": {"r²SCAN": 3.09, "r²SCAN+rVV10": 3.07, "PBEsol": 2.85, "RPBE": 2.63}, "solution energy, with the making of the vacancy, eV": {"from He gas": {"static": {"r²SCAN": 4.25, "r²SCAN+rVV10": 4.2, "PBEsol": 3.87, "RPBE": 3.86}, "with zero-point energies": {"r²SCAN": 4.35, "r²SCAN+rVV10": 4.29, "PBEsol": 3.96, "RPBE": 3.95}}}, "binding energy, eV": {"static": {"r²SCAN": -0.08, "r²SCAN+rVV10": -0.09, "PBEsol": -0.08, "RPBE": -0.09}, "with zero-point energies": {"r²SCAN": -0.09, "r²SCAN+rVV10": -0.09, "PBEsol": -0.09, "RPBE": -0.09}}, "agreement": "r²SCAN, r²SCAN+rVV10, PBEsol and RPBE put the static binding energy from -0.09 to -0.08 eV, a spread of 12% of r²SCAN's value.", "note": "The guest is hardly bound, or repelled, at the places tried near that vacancy, and one further off may bind it more.", "in r²SCAN": {"form": "The guest lies 2.58 Å from the nearest site, which is one of Al. Site with no atom of its own within 0.7 Å: Au (3.0 Å from the guest).", "guest's nearest atoms' distances, Å": {"Al": [2.62, 2.62, 2.62, 2.62, 2.64, 2.64, 2.64, 2.64], "Au": [2.97, 2.98, 2.98, 2.98, 2.98]}, "guest's Bader charge, e": -0.12, "guest's Bader volume, Å³": 5.6, "quanta of the guest's vibrations, meV": [59, 63, 63], "relaxation volume, Å³": -5.3, "strain energy of the fixed cell, eV": 0.01, "atoms around the guest (x y z from it, Å)": "Al -1.52 -1.48 -1.52; Al 1.52 -1.48 -1.52; Al -1.52 -1.48 1.52; Al 1.52 -1.48 1.52; Al -1.47 1.61 -1.47; Al 1.47 1.61 -1.47; Al -1.47 1.61 1.47; Al 1.47 1.61 1.47; Au 0.00 -2.97 0.00; Au -2.98 0.07 0.00; Au 2.98 0.07 0.00; Au 0.00 0.07 -2.98; Au 0.00 0.07 2.98"}}}, "run_times": ["a perfect crystal, relaxed in r²SCAN in VASP, 4 runs (1 to 3 atoms): 50 to 234 s each on 32 vCPUs (AMD EPYC, Intel Xeon).", "a perfect crystal, relaxed in PBEsol in VASP, 3 runs (1 to 3 atoms): 27 to 57 s each on 32 vCPUs (AMD EPYC).", "a perfect crystal, relaxed in RPBE in VASP, 3 runs (1 to 3 atoms): 27 to 71 s each on 32 vCPUs (AMD EPYC).", "a perfect crystal, relaxed in r²SCAN+rVV10 in VASP, 3 runs (1 to 3 atoms): 52 to 129 s each on 32 vCPUs (AMD EPYC).", "a reference gas, relaxed in r²SCAN in VASP, with its vibrations (1 atoms): 48 s on 16 vCPUs (AMD EPYC).", "a reference gas, relaxed in PBEsol in VASP, with its vibrations (1 atoms): 33 s on 16 vCPUs (AMD EPYC).", "a reference gas, relaxed in RPBE in VASP, with its vibrations (1 atoms): 43 s on 16 vCPUs (AMD EPYC).", "a reference gas, relaxed in r²SCAN+rVV10 in VASP, with its vibrations (1 atoms): 65 s on 16 vCPUs (AMD EPYC).", "single points in r²SCAN and r²SCAN+rVV10 in VASP, with Bader charges by critic2, and r²SCAN's levels on the fine mesh, 7 runs (95 to 97 atoms): 1,132 to 2,755 s each on 32 vCPUs (AMD EPYC, Intel Xeon).", "a PBEsol single point in VASP, on the coarse mesh, 7 runs (95 to 97 atoms): 251 to 344 s each on 16 vCPUs (AMD EPYC, Intel Xeon).", "a RPBE single point in VASP, on the coarse mesh, 7 runs (95 to 97 atoms): 264 to 542 s each on 16 vCPUs (AMD EPYC).", "a search for forms and paths with the learned potential PET-MAD-S 1.6, which only proposes structures (97 atoms): 439 s on 8 vCPUs (AMD EPYC).", "a search for forms and paths with the learned potential PET-OMAD-S 1.0, which only proposes structures (97 atoms): 421 s on 8 vCPUs (AMD EPYC).", "the choice of the next runs, with any further paths from the learned potential PET-MAD-S 1.6, 4 runs: 2 to 26 s each on 4 vCPUs (AMD EPYC).", "a r²SCAN single point in VASP, to screen a proposed structure, 17 runs (95 to 97 atoms): 236 to 521 s each on 16 vCPUs (AMD EPYC, Intel Xeon).", "a r²SCAN relaxation in VASP, with the guest's force constants, 4 runs (96 to 97 atoms): 723 to 1,766 s each on 32 vCPUs (AMD EPYC, Intel Xeon).", "a r²SCAN search for a saddle in VASP, with the guest's force constants and a descent to its ends (97 atoms): 5,147 s on 32 vCPUs (AMD EPYC).", "PBEsol single points in VASP, with and without spin, 4 runs (96 to 97 atoms): 623 to 988 s each on 16 vCPUs (AMD EPYC, Intel Xeon).", "a search for single sites' forms with the learned potential PET-MAD-S 1.6, which only proposes structures, 2 runs (95 atoms): 153 to 344 s each on 4 vCPUs (AMD EPYC, Intel Xeon).", "a search for single sites' forms with the learned potential PET-OMat-S 1.0, which only proposes structures, 2 runs (95 atoms): 200 to 285 s each on 4 vCPUs (AMD EPYC).", "a r²SCAN relaxation in VASP, 2 runs (95 atoms): 561 to 625 s each on 32 vCPUs (AMD EPYC).", "a search for the guest's forms at a vacancy with the learned potential PET-MAD-S 1.6, which only proposes structures, 4 runs (96 atoms): 121 to 193 s each on 8 vCPUs (AMD EPYC).", "a search for the guest's forms at a vacancy with the learned potential PET-OMAD-S 1.0, which only proposes structures, 2 runs (96 atoms): 109 to 131 s each on 8 vCPUs (AMD EPYC)."]}